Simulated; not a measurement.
{"property": "how strain changes a point defect's energies", "host": "polar orthorhombic HfO2", "formula": "HfO2", "defect": "Mg on a site of Hf paired with Y on a site of Hf", "symbol": "Mg_Hf–Y_Hf", "method": "Plane-wave PAW DFT, in a supercell of 144 sites with one k-point away from Γ, Gaussian smearing of 0.01 eV and no symmetry, at 0 K and without vibrations, dispersion or spin–orbit coupling. Each charge starts from its own lowest site, structure and spin, which a search of many sites, rebonded shapes and random moves had found in r²SCAN and HSE06, without strain and with an older build. HSE06 relaxed the atoms to 0.005 eV/Å without strain, and to 0.01 at each strain of the series. DD-r²SCAN and r²SCAN each moved the atoms again, without strain. Each method has its own lattice and elastic constants, and its cutoff's middle is 510 eV in HSE06, 570 eV in DD-r²SCAN and 570 eV in r²SCAN. DD-r²SCAN is a dielectric-dependent global hybrid on r²SCAN, whose 21.2% of exact exchange is the inverse of r²SCAN's optical permittivity. Each relaxed cell was searched for lower electronic states, with an open shell's net spin held. A strained one starts from the unstrained structure and magnetic order, so another form may come lower under strain. Dipoles come from the stress less the perfect supercell's, averaged over the defect's own symmetry. Charged formation energies have Kumagai and Oba's correction, with r²SCAN's static permittivity and its slope in the strain. Their dipoles take the band edge's own slope, in place of the program's estimated offset.", "known_error": "Against measurements, and as a share of their mean size, HSE06 missed the volumes of 12 dopants in Si, Ge, GaAs and diamond by 20% on average, the pressure shifts of 16 levels in Si, Ge, GaAs and InP by 19%, and the traceless dipoles of 6 defects in Si and diamond by 26%, with every clear sign right. Most of those levels' shifts are largely the band's own. No other host was checked, and so no oxide or nitride.", "definitions": "Strain and stress are positive in tension. The conventional cell's a lies along x and its b in the plane of x and y, and tensors are listed as xx, yy, zz, yz, xz and xy. The elastic dipole is minus the formation energy's slope in the strain, with the atoms' chemical potentials fixed. The relaxation volume is that energy's slope in the pressure, where 1 Å³ is 6.24 meV/GPa. It's the crystal's change of volume at a fixed number of sites. An atom's listed neighbours are only its nearest, and may leave out bonds that are over about a tenth longer. A charged defect's values depend on where its electrons go, and have the Fermi level tied to the valence band's top unless they name the conduction band. Where a strain splits either edge, dipoles and slopes take its mean, while the series takes the highest valence state and the lowest conduction one. Under biaxial strain the crystal is a film on the named plane with a free face, and under uniaxial stress a bar along the named direction with free sides, both by linear elasticity. The values hold only for the printed form and its copies under the host's symmetry. Any form on an unlike site or along an unlike bond wasn't strained, though it can lie close in energy and have slopes of the other sign.", "notes": ["At the charge -3: In the search this pair lay above its separated parts at every Fermi level, so it isn't bound, and would last only while they can't move.", "All the methods share a supercell and k-point that needn't have the host's symmetry. Where an unpaired electron has nearly equal orbitals to choose from, that can pick one or turn the dipole."], "host_crystal": {"space_group": "Pca2_1", "a_b_c_Å": {"HSE06": [5.245, 5.034, 5.061], "DD-r²SCAN": [5.226, 5.017, 5.043], "r²SCAN": [5.246, 5.03, 5.059]}, "volume_per_atom_Å3": {"HSE06": 11.14, "DD-r²SCAN": 11.02, "r²SCAN": 11.12}, "bulk_modulus_GPa": {"HSE06": 222, "DD-r²SCAN": 235, "r²SCAN": 223}, "elastic_constants_in_HSE06_GPa": {"C11": 384, "C12": 146, "C13": 108, "C22": 425, "C23": 134, "C33": 416, "C44": 100, "C55": 93, "C66": 137}, "band_gap_eV": {"HSE06": 6.09, "DD-r²SCAN": 6.9, "r²SCAN": 4.94}, "gap_under_pressure_meV_per_GPa": {"HSE06": 8.8, "DD-r²SCAN": 11.3, "r²SCAN": 11.1}, "dipole_to_add_per_unit_charge_for_the_conduction_band_in_HSE06_eV": [-0.1, 2.9, 3.4, 0.0, 0.0, 0.0]}, "states": [{"charge": 0, "net_spin_μB": 1, "structure_in_HSE06": {"point_group_within_0.04_Å": "1", "in_words": "One Y has 6 O at 2.13 to 2.33 Å, and lies on a site of Hf, which in the perfect crystal has 7 neighbours at a mean 2.15 Å. One Mg has 6 O at 1.98 to 2.30 Å, and lies 0.36 Å from a site of Hf, which in the perfect crystal has 7 neighbours at a mean 2.15 Å. The host's other largest moves are O by 0.92 Å and O by 0.37 Å. The largest moments, in μB, are 0.74 on O.", "nearest_atoms_Å": ["Mg 1.34 -1.51 -0.03", "Y -1.34 1.50 0.03", "O -0.04 -2.17 1.23", "O 1.38 0.28 -0.90", "O 2.49 -2.56 -1.36", "O 2.61 -2.53 1.25", "O -2.07 -0.31 -0.82", "O -2.72 2.59 1.26", "O -0.24 -2.23 -1.37", "O -0.09 2.79 -1.34", "O -0.54 0.46 1.87", "O 2.82 0.03 -0.87", "O -2.88 2.58 -1.34", "O -0.01 2.97 1.26", "O 2.01 -0.07 1.83"]}, "Bader_charges_and_volumes_in_HSE06": "Y +2.27 e and 12.1 Å³; Mg +1.77 e and 4.7 Å³; the perfect host's Hf +2.78 e and 9.7 Å³; the perfect host's O -1.39 e and 11.9 Å³", "elastic_dipole_eV": {"HSE06": [-0.3, 15.8, 18.3, 3.2, -0.3, 0.1], "DD-r²SCAN": [-0.1, 15.8, 18.5, 3.1, -0.3, 0.1], "r²SCAN": [-1.3, 15.8, 18.2, 2.6, -0.2, 1.2]}, "relaxation_volume_Å3": {"HSE06": 7.7, "DD-r²SCAN": 7.6, "r²SCAN": 7.6}, "slopes_of_the_formation_energy": {"meV_per_%_of_biaxial_strain": {"(0 0 1)": {"HSE06": -48, "DD-r²SCAN": -46, "r²SCAN": -37}}, "meV_per_%_of_strain_under_uniaxial_stress": {"[1 0 0]": {"HSE06": 79, "DD-r²SCAN": 82, "r²SCAN": 92}}}}, {"charge": -1, "net_spin_μB": 0, "structure_in_HSE06": {"point_group_within_0.1_Å": "1", "in_words": "One Y has 6 O at 2.13 to 2.33 Å, and lies on a site of Hf, which in the perfect crystal has 7 neighbours at a mean 2.15 Å. One Mg has 6 O at 1.98 to 2.27 Å, and lies 0.31 Å from a site of Hf, which in the perfect crystal has 7 neighbours at a mean 2.15 Å. The host's other largest moves are O by 0.92 Å and O by 0.37 Å.", "nearest_atoms_Å": ["Mg 1.36 -1.46 0.06", "Y -1.36 1.46 -0.06", "O -0.09 -2.24 1.15", "O 1.36 0.24 -0.97", "O 2.60 -2.64 1.18", "O -2.10 -0.36 -0.89", "O -2.74 2.53 1.18", "O 2.46 -2.59 -1.42", "O 1.91 -0.24 1.81", "O -0.69 0.45 1.82", "O -0.12 2.73 -1.43", "O 2.80 -0.01 -0.94", "O -0.01 2.86 1.17", "O -2.92 2.53 -1.42"]}, "Bader_charges_and_volumes_in_HSE06": "Y +2.26 e and 12.1 Å³; Mg +1.77 e and 4.7 Å³", "elastic_dipole_eV": {"HSE06": [0.6, 14.9, 17.1, 1.7, -1.0, 2.9], "DD-r²SCAN": [0.6, 15.2, 17.3, 1.6, -0.9, 3.3], "r²SCAN": [0.2, 14.7, 17.0, 1.5, -1.0, 3.2]}, "relaxation_volume_Å3": {"HSE06": 7.5, "DD-r²SCAN": 7.4, "r²SCAN": 7.4}, "relaxation_volume_with_the_Fermi_level_at_the_conduction_band_Å3": {"HSE06": 6.1, "DD-r²SCAN": 5.6, "r²SCAN": 5.6}, "slopes_of_the_formation_energy": {"meV_per_%_of_biaxial_strain": {"(0 0 1)": {"HSE06": -56, "DD-r²SCAN": -54, "r²SCAN": -48}}, "meV_per_%_of_strain_under_uniaxial_stress": {"[1 0 0]": {"HSE06": 66, "DD-r²SCAN": 71, "r²SCAN": 71}}}}, {"charge": -3, "net_spin_μB": 0, "structure_in_HSE06": {"point_group_within_0.1_Å": "1", "in_words": "One Y has 7 O at 2.14 to 2.34 Å, and lies on a site of Hf, which in the perfect crystal has 7 neighbours at a mean 2.15 Å. One Mg has 6 O at 2.07 to 2.31 Å, and lies on a site of Hf, which in the perfect crystal has 7 neighbours at a mean 2.15 Å.", "nearest_atoms_Å": ["Mg 1.48 0.03 -1.20", "Y -1.48 -0.03 1.20", "O 0.53 1.65 -2.06", "O 0.09 -1.10 -0.13", "O 1.98 0.97 0.63", "O 3.19 0.98 -2.06", "O -0.64 1.81 0.48", "O -0.05 -1.08 2.53", "O 2.71 -1.43 -0.01", "O -3.35 1.00 0.43", "O -2.67 -1.48 -0.10", "O 2.53 -1.47 -2.60", "O -2.09 0.97 3.19", "O -2.79 -1.44 2.53"]}, "Bader_charges_and_volumes_in_HSE06": "Y +2.26 e and 11.4 Å³; Mg +1.77 e and 4.9 Å³", "elastic_dipole_eV": {"HSE06": [8.2, 19.6, 17.4, -0.6, 0.8, 0.5], "DD-r²SCAN": [9.3, 20.5, 18.1, -0.6, 0.8, 0.5], "r²SCAN": [8.7, 19.4, 17.6, -0.6, 0.7, 0.5]}, "relaxation_volume_Å3": {"HSE06": 10.6, "DD-r²SCAN": 10.7, "r²SCAN": 10.7}, "relaxation_volume_with_the_Fermi_level_at_the_conduction_band_Å3": {"HSE06": 6.4, "DD-r²SCAN": 5.3, "r²SCAN": 5.4}, "slopes_of_the_formation_energy": {"meV_per_%_of_biaxial_strain": {"(0 0 1)": {"HSE06": -177, "DD-r²SCAN": -189, "r²SCAN": -175}}, "meV_per_%_of_strain_under_uniaxial_stress": {"[1 0 0]": {"HSE06": 4, "DD-r²SCAN": 2, "r²SCAN": 2}}}}], "levels": [{"transition": "(0/-1)", "above_the_valence_band_eV": {"HSE06": 0.94, "DD-r²SCAN": 1.38, "r²SCAN": 0.26}, "growth_of_its_distance_from_the_valence_band_meV_per_GPa": {"HSE06": -2, "DD-r²SCAN": -1, "r²SCAN": -1}, "growth_of_its_distance_from_the_conduction_band_meV_per_GPa": {"HSE06": 10, "DD-r²SCAN": 13, "r²SCAN": 12}}, {"transition": "(-1/-3)", "notes": ["These charges' lowest forms are different centres, on unlike sites, along unlike axes or with their parts exchanged. So this level and its shifts hold only if the defect can move from one to the other."], "above_the_valence_band_eV": {"HSE06": 1.64, "DD-r²SCAN": 1.96, "r²SCAN": 0.77}, "growth_of_its_distance_from_the_valence_band_meV_per_GPa": {"HSE06": 10, "DD-r²SCAN": 10, "r²SCAN": 10}, "growth_of_its_distance_from_the_conduction_band_meV_per_GPa": {"HSE06": -1, "DD-r²SCAN": 1, "r²SCAN": 1}}], "agreement_of_the_methods": "Each of the defect's volumes and slopes has 3 methods. Of the 12 that aren't close to zero, they agree on every sign, and their range is a median 8% of the largest size. They agree on the order of the charges' volumes.", "series_in_HSE06": {"hydrostatic_pressure": {"volume_change_%": [-1.5, 0.0, 1.5], "pressure_GPa": [3.48, 0.0, -3.15], "band_gap_eV": [6.121, 6.085, 6.062], "charge_0": {"change_in_formation_energy_meV": [157, 0, -161], "mean_distance_from_Y_to_its_6_nearest_O_Å": [2.229, 2.239, 2.251], "mean_distance_from_Mg_to_its_5_nearest_O_Å": [2.046, 2.058, 2.07]}, "charge_-1": {"change_in_formation_energy_meV": [153, 0, -156], "mean_distance_from_Y_to_its_6_nearest_O_Å": [2.223, 2.233, 2.244], "mean_distance_from_Mg_to_its_5_nearest_O_Å": [2.07, 2.074, 2.079]}, "charge_-3": {"change_in_formation_energy_meV": [224, 0, -215], "mean_distance_from_Y_to_its_7_nearest_O_Å": [2.257, 2.269, 2.281], "mean_distance_from_Mg_to_its_6_nearest_O_Å": [2.152, 2.163, 2.173]}, "(0/-1)_above_the_valence_band_eV": [0.932, 0.936, 0.942], "(-1/-3)_between_different_centres_above_the_valence_band_eV": [1.679, 1.643, 1.614]}, "biaxial_strain_on_(0 0 1)": {"strain_%": [-2.0, -1.0, 0.0, 1.0, 2.0], "stress_GPa": [-10.51, -5.04, 0.0, 4.52, 8.34], "volume_change_per_unit_strain": 1.42, "band_gap_eV": [6.093, 6.098, 6.085, 6.081, 6.102], "rise_of_the_valence_top_beyond_its_mean_slope_meV": [17, -2, 0, -3, -18], "charge_0": {"change_in_formation_energy_meV": [57, 40, 0, -54, -109], "mean_distance_from_Y_to_its_6_nearest_O_Å": [2.221, 2.23, 2.239, 2.249, 2.26], "mean_distance_from_Mg_to_its_5_nearest_O_Å": [2.036, 2.046, 2.058, 2.071, 2.089]}, "charge_-1": {"change_in_formation_energy_meV": [46, 47, 0, -62, -122], "mean_distance_from_Y_to_its_6_nearest_O_Å": [2.216, 2.224, 2.233, 2.243, 2.254], "mean_distance_from_Mg_to_its_5_nearest_O_Å": [2.074, 2.074, 2.074, 2.074, 2.073]}, "charge_-3": {"change_in_formation_energy_meV": [256, 172, 0, -182, -351], "mean_distance_from_Y_to_its_7_nearest_O_Å": [2.246, 2.257, 2.269, 2.28, 2.293], "mean_distance_from_Mg_to_its_6_nearest_O_Å": [2.146, 2.155, 2.163, 2.17, 2.176]}, "(0/-1)_above_the_valence_band_eV": [0.925, 0.943, 0.936, 0.928, 0.923], "(-1/-3)_between_different_centres_above_the_valence_band_eV": [1.749, 1.706, 1.643, 1.583, 1.529]}, "uniaxial_stress_along_[1 0 0]": {"strain_%": [-1.0, 0.0, 1.0], "stress_GPa": [-3.36, 0.0, 3.11], "volume_change_per_unit_strain": 0.54, "band_gap_eV": [6.071, 6.085, 6.102], "charge_0": {"change_in_formation_energy_meV": [-84, 0, 76], "mean_distance_from_Y_to_its_6_nearest_O_Å": [2.237, 2.239, 2.242], "mean_distance_from_Mg_to_its_5_nearest_O_Å": [2.055, 2.058, 2.062]}, "charge_-1": {"change_in_formation_energy_meV": [-68, 0, 64], "mean_distance_from_Y_to_its_6_nearest_O_Å": [2.23, 2.233, 2.236], "mean_distance_from_Mg_to_its_5_nearest_O_Å": [2.077, 2.074, 2.071]}, "charge_-3": {"change_in_formation_energy_meV": [-6, 0, 0], "mean_distance_from_Y_to_its_7_nearest_O_Å": [2.264, 2.269, 2.273], "mean_distance_from_Mg_to_its_6_nearest_O_Å": [2.164, 2.163, 2.161]}, "(0/-1)_above_the_valence_band_eV": [0.951, 0.936, 0.924], "(-1/-3)_between_different_centres_above_the_valence_band_eV": [1.675, 1.643, 1.612]}}, "run_times": ["HSE06 relaxation and search for lower states of the perfect supercell, in the DFT code (144 atoms): 43 s on one H200.", "HSE06 relaxation and search for lower states, in the DFT code, 3 runs (144 atoms): 45 to 57 s each on one H100.", "HSE06 relaxations and searches for lower states under strain of the perfect supercell, in the DFT code, 3 runs (144 atoms): 71 to 142 s each on one H200.", "HSE06 relaxations and searches for lower states under strain, in the DFT code, 3 runs (144 atoms): 285 to 331 s each on one H100.", "DD-r²SCAN relaxation and search for lower states of the perfect supercell, in the DFT code (144 atoms): 57 s on one H100.", "DD-r²SCAN relaxation and search for lower states, in the DFT code, 3 runs (144 atoms): 52 to 79 s each on one H100.", "r²SCAN relaxation and search for lower states of the perfect supercell, in the DFT code (144 atoms): 171 s on 16 vCPUs (AMD EPYC).", "r²SCAN relaxation and search for lower states, in the DFT code, 3 runs (144 atoms): 245 to 345 s each on 16 vCPUs (AMD EPYC 9755, Intel Xeon 6975P-C)."]}